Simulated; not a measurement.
{"film": "amorphous Ga–Zn oxide (Ga:Zn = 5:1)", "defect": "one added O", "series": "Added O atoms in amorphous Ga–Zn oxide (Ga:Zn = 5:1), from site to site", "method": "Plane-wave PAW DFT in our DFT code, at the one k-point (¼, ¼, ¼) and at the film's own fixed lattice. r²SCAN found the structures, with the middle of a smooth cutoff at 330 eV in the searches and then at 540 eV. HSE06, DD-PBE0 and HISS are single points at those structures, at 510 eV. DD-PBE0 has 1/ε∞ = 0.309 of exact exchange, by the film's calculated ε∞, and HISS is a double range-separated hybrid. An even number of electrons was relaxed without spin, and then tested for a lower magnetic state in r²SCAN, but in the hybrids only at a peroxide's saddles with a narrow gap. \"HSE06, relaxed\" is no single point, but has each structure converged again in HSE06. At each charge DFT relaxed starting structures about the site. Where a first round of those gave a form of the wanted sort, with an even number of electrons, a learned potential proposed more. The lowest form of that sort was taken, which needn't be the lowest in the cell. Where hops were searched, it then settled, step by step, into any lower minimum that it reaches with its charge kept, either over less than 0.2 eV or, if that minimum is no hop away, by a way no higher than its lowest hop. The film wasn't annealed about it. At −2 the added O is an oxide ion like the rest, and is taken to be the one that is left over when all O are matched to the perfect film's sites by the least movement. At 0 two O are bonded, as a peroxide. The first starts lay within about 3.5 Å of the chosen O, and were followed wherever they relaxed to. The charge −1, which has one hole within 4.2 Å of the added O, was searched from their forms. A single hole counts as trapped if two atoms have at least 0.45 of its spin in r²SCAN, by Hirshfeld's moments. r²SCAN tends to spread a hole, and to distort the film too little about it. It may find none where a hybrid would, and the hybrids' single points may bind one too weakly. That, or a missed form, would make the correlation energy U too low. So a hole was also relaxed in HSE06 directly, with the metals pushed back from one O near the defect, and the spin set there. It began from r²SCAN's lowest minimum, or from the form with no hole, and r²SCAN's starts may include its result. In \"HSE06, relaxed\", levels and comparisons between sites take the lower of the two forms, unless that hole went over 4.2 Å away. Where it's over 0.1 eV the lower, those comparisons leave out the other methods' values that involve this charge, as a film's means always do. They leave out those values in every method where HSE06's hole didn't stay at the defect, and r²SCAN's lies over 0.2 eV above one that spread or went elsewhere. A hop moves the defect by over 1.5 Å, or changes which anions are bonded to each other. It keeps its charge all the way, and in r²SCAN has a barrier back of at least 0.15 eV. Ways on which the charge leaves for a band weren't aimed at, and don't count. An oxide ion often moves by pushing on the next, so any O within 3 Å of it may make that move. But where the spare's own place moves no more than 1.5 Å, it's called a rearrangement, and isn't ranked among the ion's hops. A peroxide's paths were searched without spin, so a lower one on which its two holes part would be missed. A hop's barrier is r²SCAN's highest saddle over the start, with no zero-point energy or correction for images. Where it has several, those within 0.1 eV of that one were tested too, and some lower ones, as where its prefactor is large. So was every saddle at which a peroxide's bond is over 1.6 Å long, or shared with a third O, as the hybrids raise those. Its rate adds the waiting time over any of them that lengthens the wait by a quarter or more in some method. An untested one may still be the slowest. A rate is along that one way, and counts no time in any minimum but the start. A hop's end may fall further. A single hop may be undone, so these aren't the activation energies of diffusion. Climbing-image nudged elastic bands (NEBs) ran towards the likeliest neighbouring minima. A saddle was sought at each hump, and any that converged was relaxed down both sides, until saddles, or NEBs with no hump, joined the two ends, or a few rounds had run. The lowest hops found are given, with each sort of end in turn. Rates are from harmonic transition-state theory with quantum modes and no thermal expansion, times Skodje and Truhlar's tunnelling factor for a parabolic barrier. A prefactor is one saddle's rate divided by exp(−barrier/kT), so it includes the zero-point energy, which the barrier leaves out. Every method's rate has r²SCAN's prefactor, in which any other mode within 15 cm⁻¹ of zero counts as 15. The modes are the whole cell's, at the lower cutoff. Structures and charges are r²SCAN's. A way that was still unjoined after a few rounds of NEBs was dropped, unless those put it under every joined hop, in which case more were run. In, Ga and Zn count as bonded to O, F or N within 2.65, 2.35 and 2.5 Å, and to Cl within 0.35 more. Two anions are bonded within 2.1 Å, or 2.3 with Cl. A metal's count of O leaves out an added O₂. Its bond to O is broken or made if it passes that length by 0.15 Å on both sides.", "film's_making": "The film is modelled by 8 cubic, periodic and stoichiometric cells of 174 atoms, with no surface and no hydrogen of their own. A learned potential cooled each from a melt, at 10 K/ps from 1,900 to 700 K, at no pressure. r²SCAN relaxed the cells to zero pressure, though a cube keeps a shear stress of about 1 GPa, and aged them: it put a vacancy (neutral, and +2) or a proton at each O, or a hydride beside each metal atom, relaxed, undid that and relaxed again, and kept any form that was over 0.04 eV lower with no O–O or metal–metal bond. A wider search can still find lower ones. A sputtered or ALD film isn't made so, and its structure may differ.", "known_errors": "At 14 sites of seven such defects in two compositions, r²SCAN's search was repeated with about twice the starts and paths. Two, of F and Cl in an O's place, found lower starts and hadn't ended. Of the others' 14 lowest barriers, eight stayed within 0.05 eV, and six fell, by 3 to 23%, so a lower hop is often missed. Converged again in cells four times as large, in r²SCAN at the lower cutoff, 13 barriers moved by 0.06 eV (root mean square; 4% of their mean), and one of them by about 20%. Another, which moves 26 atoms, didn't converge there. At the same structures, 94 r²SCAN barriers, none of them O₂'s, differed in VASP by 0.05 eV (root mean square; 4% of their mean), and the oxide ion's by 9%. Against the RPA at the same structures, 131 barriers of F, Cl, N₂ and the oxide ion differed by 8% in r²SCAN, 4% in HSE06, 5% in DD-PBE0 and 14% in HISS (root mean squares, over their mean of 1.3 eV). But 31 of a peroxide were on average 5% under the RPA's in r²SCAN, and 28% over it in HSE06, 33% in DD-PBE0 and 55% in HISS. These defects' prefactors weren't tested, and nor was the harmonic approximation.", "lab_check": "We know of no measured barrier or rate that is surely this defect's, so these values are unchecked.", "cell": {"atoms": "Ga60 Zn12 O102", "side_Å": 12.86, "film's_density_g/cm³": 5.2}, "site": "cell 7, site 167, an O that was chosen at random, apart from its cell's others", "charges": [{"charge": "−2", "start": {"it_is": "an oxide ion", "its_anions": [{"atom": "O", "its_metals_(and_how_many_O_each_has)": "Ga at 1.86 Å (5 O), Ga at 1.88 Å (5 O), Ga at 1.93 Å (5 O)", "Bader_charge_e": -1.34}]}, "other_charges'_lowest_forms,_with_electrons_at_the_conduction_edge": {"0": {"away_Å": 6.9, "over_this_start,_with_that_move_but_no_barrier_eV": {"r²SCAN": 3.1, "HSE06": 3.47, "DD-PBE0": 4.53, "HISS": 4.18, "HSE06, relaxed": 3.53}}, "−1": {"away_Å": 0.2, "over_this_start,_with_that_move_but_no_barrier_eV": {"r²SCAN": 1.45, "HSE06": 1.88, "DD-PBE0": 2.46, "HISS": 2.42, "HSE06, relaxed": 1.9}}}, "search": "22 relaxations at neighbouring places, 16 NEBs and 19 saddles, some of which may be the same", "hops": [{"hop": "the spare oxide ion moves on", "the_spare's_place_moves,_whichever_O_takes_it,_by_Å": 3.3, "saddles_on_the_way": 1, "film's_change": {"furthest_move": "O by 1.68 Å", "move_over_0.5_Å": "7 O, 1 Zn and 3 Ga", "bonds_broken": "6 Ga–O and 1 Zn–O", "bonds_made": "5 Ga–O and 1 Zn–O"}, "saddle": {"its_unstable_mode_moves_most": "O", "moving_O's_metals": "Ga at 1.82 Å (5 O), Zn at 1.82 Å (3 O), Ga at 1.95 Å (5 O)", "atoms_within_3.5_Å_of_the_moving_O_xyz": "O 0.00 0.00 0.00; Ga 0.40 -1.55 0.87; Zn 0.74 0.36 -1.63; Ga -1.25 0.80 1.27; O -0.72 -0.73 2.27; O -0.89 2.46 0.03; O 2.24 -1.34 0.89; O -2.77 0.05 0.35; O -0.47 -0.72 -2.73; Ga -0.81 -2.27 -1.78; O -1.76 -2.46 -0.17; O 0.66 -2.92 -0.93; O 1.54 1.93 -2.24", "imaginary_wavenumber_cm⁻¹": 62}, "end": {"it_is": "an oxide ion", "its_anions": [{"atom": "O", "its_metals_(and_how_many_O_each_has)": "Ga at 1.81 Å (4 O), Ga at 1.86 Å (5 O), Ga at 2.30 Å (5 O)", "Bader_charge_e": -1.3}]}, "end_over_the_start_eV": {"r²SCAN": 0.59, "HSE06": 0.63, "DD-PBE0": 0.7, "HISS": 0.87, "HSE06, relaxed": 0.64}, "barrier_eV": {"r²SCAN": 1.12, "HSE06": 1.13, "DD-PBE0": 1.17, "HISS": 1.24, "HSE06, relaxed": 1.15}, "barrier's_range_across_methods": {"eV": 0.12, "percent_of_their_mean": 11}, "zero-point_change_eV": -0.04, "rates": {"100 °C": {"prefactor_THz": 250.0, "log10_of_the_rate_per_second": {"r²SCAN": -0.7, "HSE06": -0.9, "DD-PBE0": -1.4, "HISS": -2.3, "HSE06, relaxed": -1.2}, "range_in_decades": 1.7}, "250 °C": {"prefactor_THz": 240.0, "log10_of_the_rate_per_second": {"r²SCAN": 3.6, "HSE06": 3.5, "DD-PBE0": 3.1, "HISS": 2.5, "HSE06, relaxed": 3.3}, "range_in_decades": 1.2}, "400 °C": {"prefactor_THz": 240.0, "log10_of_the_rate_per_second": {"r²SCAN": 6.0, "HSE06": 5.9, "DD-PBE0": 5.6, "HISS": 5.1, "HSE06, relaxed": 5.8}, "range_in_decades": 0.9}}}, {"hop": "the spare oxide ion moves on", "the_spare's_place_moves,_whichever_O_takes_it,_by_Å": 3.69, "saddles_on_the_way": 1, "film's_change": {"furthest_move": "O by 2.07 Å", "move_over_0.5_Å": "5 O and 2 Ga", "bonds_broken": "3 Ga–O", "bonds_made": "5 Ga–O"}, "saddle": {"its_unstable_mode_moves_most": "O", "moving_O's_metals": "Ga at 1.76 Å (4 O), Ga at 1.81 Å (5 O)", "atoms_within_3.5_Å_of_the_moving_O_xyz": "O 0.00 0.00 0.00; Ga -0.04 -0.05 1.76; Ga -0.79 1.19 -1.11; O 0.45 0.54 -2.44; O 0.50 -2.41 -1.04; Ga 1.08 -1.13 -2.20; O -0.01 2.71 -0.27; O 1.26 -1.35 2.02; O -1.82 -0.20 2.14; Ga 1.35 -2.53 0.57; Ga 1.78 2.36 0.38; O 2.88 0.82 0.34; O -2.46 2.02 0.09; O -2.37 -2.05 -0.58; O 0.58 1.24 2.95; O -2.31 0.71 -2.18; Ga -2.78 -1.42 1.08", "imaginary_wavenumber_cm⁻¹": 74}, "end": {"it_is": "an oxide ion", "its_anions": [{"atom": "O", "its_metals_(and_how_many_O_each_has)": "Ga at 1.83 Å (5 O), Ga at 1.83 Å (5 O), Ga at 1.90 Å (5 O)", "Bader_charge_e": -1.31}]}, "end_over_the_start_eV": {"r²SCAN": 0.62, "HSE06": 0.57, "DD-PBE0": 0.54, "HISS": 0.48, "HSE06, relaxed": 0.59}, "barrier_eV": {"r²SCAN": 1.37, "HSE06": 1.39, "DD-PBE0": 1.4, "HISS": 1.41, "HSE06, relaxed": 1.41}, "barrier's_range_across_methods": {"eV": 0.04, "percent_of_their_mean": 3}, "zero-point_change_eV": -0.03, "rates": {"100 °C": {"prefactor_THz": 160.0, "log10_of_the_rate_per_second": {"r²SCAN": -4.3, "HSE06": -4.5, "DD-PBE0": -4.7, "HISS": -4.8, "HSE06, relaxed": -4.8}, "range_in_decades": 0.6}, "250 °C": {"prefactor_THz": 170.0, "log10_of_the_rate_per_second": {"r²SCAN": 1.0, "HSE06": 0.8, "DD-PBE0": 0.7, "HISS": 0.6, "HSE06, relaxed": 0.7}, "range_in_decades": 0.4}, "400 °C": {"prefactor_THz": 170.0, "log10_of_the_rate_per_second": {"r²SCAN": 4.0, "HSE06": 3.8, "DD-PBE0": 3.7, "HISS": 3.7, "HSE06, relaxed": 3.7}, "range_in_decades": 0.3}}}], "barriers_of_the_other_hops_that_were_found,_in_r²SCAN_at_the_lower_cutoff_eV": [1.67]}, {"charge": "0", "start": {"it_is": "a peroxide ion", "bonds": ["O–O at 1.481 Å"], "its_anions": [{"atom": "O", "its_metals_(and_how_many_O_each_has)": "Ga at 1.82 Å (4 O)", "Bader_charge_e": -0.65}, {"atom": "O", "its_metals_(and_how_many_O_each_has)": "Zn at 1.92 Å (5 O), Ga at 1.92 Å (5 O)", "Bader_charge_e": -0.74}]}, "other_charges'_lowest_forms,_with_electrons_at_the_conduction_edge": {"−1": {"away_Å": 7.0, "over_this_start,_with_that_move_but_no_barrier_eV": {"r²SCAN": -1.65, "HSE06": -1.59, "DD-PBE0": -2.07, "HISS": -1.76, "HSE06, relaxed": -1.63}}, "−2": {"away_Å": 6.9, "over_this_start,_with_that_move_but_no_barrier_eV": {"r²SCAN": -3.1, "HSE06": -3.47, "DD-PBE0": -4.53, "HISS": -4.18, "HSE06, relaxed": -3.53}}}, "search": "36 relaxations at neighbouring places, 21 NEBs and 27 saddles, some of which may be the same", "hops": [{"hop": "the O–O bond passes to another pair of O", "saddles_on_the_way": 1, "film's_change": {"furthest_move": "O by 1.90 Å", "move_over_0.5_Å": "2 O", "bonds_broken": "1 Ga–O", "bonds_made": "4 Ga–O"}, "saddle": {"its_unstable_mode_moves_most": "O", "bonds": ["O–O at 1.963 Å", "O–O at 1.917 Å"], "its_anions": [{"atom": "O", "its_metals_(and_how_many_O_each_has)": "Ga at 1.88 Å (5 O)", "Bader_charge_e": -0.63}, {"atom": "O", "its_metals_(and_how_many_O_each_has)": "Ga at 1.88 Å (4 O), Ga at 1.94 Å (5 O), Zn at 2.07 Å (4 O)", "Bader_charge_e": -1.08}, {"atom": "O", "its_metals_(and_how_many_O_each_has)": "Zn at 1.92 Å (5 O), Ga at 1.95 Å (5 O), Ga at 2.01 Å (5 O)", "Bader_charge_e": -1.04}], "moving_O's_metals": "Ga at 1.88 Å (5 O)", "atoms_within_3.5_Å_of_the_moving_O_xyz": "O 0.00 0.00 0.00; Ga -0.80 1.69 0.15; O -0.54 0.83 -1.64; O 0.54 -0.63 1.78; Ga 0.26 -2.24 0.85; Zn 1.32 0.83 -2.09; O 0.17 -2.43 -1.01; O -1.81 1.20 1.69; O 2.69 0.91 -0.65; Ga -0.67 0.36 2.92; O 0.47 2.99 0.57; Ga 2.19 2.35 0.45; O -2.50 -1.00 -1.91", "imaginary_wavenumber_cm⁻¹": 302}, "end": {"it_is": "a peroxide ion", "bonds": ["O–O at 1.468 Å"], "its_anions": [{"atom": "O", "its_metals_(and_how_many_O_each_has)": "Ga at 1.88 Å (5 O), Zn at 1.97 Å (4 O)", "Bader_charge_e": -0.73}, {"atom": "O", "its_metals_(and_how_many_O_each_has)": "Ga at 1.87 Å (4 O)", "Bader_charge_e": -0.67}]}, "end_over_the_start_eV": {"r²SCAN": -0.19, "HSE06": -0.16, "DD-PBE0": -0.13, "HISS": -0.03, "HSE06, relaxed": -0.17}, "barrier_eV": {"r²SCAN": 0.79, "HSE06": 1.19, "DD-PBE0": 1.33, "HISS": 1.56, "HSE06, relaxed": 1.2}, "barrier's_range_across_methods": {"eV": 0.78, "percent_of_their_mean": 64}, "zero-point_change_eV": -0.05, "rates": {"100 °C": {"prefactor_THz": 9.0, "log10_of_the_rate_per_second": {"r²SCAN": 2.3, "HSE06": -3.2, "DD-PBE0": -5.0, "HISS": -8.1, "HSE06, relaxed": -3.2}, "range_in_decades": 10.5}, "250 °C": {"prefactor_THz": 6.6, "log10_of_the_rate_per_second": {"r²SCAN": 5.3, "HSE06": 1.3, "DD-PBE0": 0.0, "HISS": -2.2, "HSE06, relaxed": 1.3}, "range_in_decades": 7.5}, "400 °C": {"prefactor_THz": 5.7, "log10_of_the_rate_per_second": {"r²SCAN": 6.9, "HSE06": 3.8, "DD-PBE0": 2.8, "HISS": 1.1, "HSE06, relaxed": 3.8}, "range_in_decades": 5.8}}}], "barriers_of_the_other_hops_that_were_found,_in_r²SCAN_at_the_lower_cutoff_eV": [0.86, 1.04, 1.38, 1.62, 1.75], "notes": ["r²SCAN's search also met a minimum 0.30 eV under the start, with the defect 3.5 Å away and 4 of the atoms moved by over 0.5 Å.", "In r²SCAN, HSE06, DD-PBE0, HISS and relaxed HSE06, another charge's lowest form lies under the top of every hop that was found, so it may sooner change its charge in a film that has free electrons. Doing so in place may take more."]}], "note_on_the_runs": "A run of rough relaxations has up to four, with the time of all and the steps of the longest.", "run_times": ["rough r²SCAN relaxations of a search, in our DFT code, 15 runs (175 atoms): 265 to 1,106 s each on 4 vCPUs (AMD EPYC, AMD EPYC 9755, Intel Xeon).", "rough r²SCAN bands, with their saddles and descents, in our DFT code, 37 runs (175 atoms): 400 to 5,787 s each on 4 vCPUs (AMD EPYC, AMD EPYC 9755, Intel Xeon).", "r²SCAN saddle search and single point, in our DFT code, 3 runs (175 atoms): 224 to 533 s each on 8 vCPUs (AMD EPYC, Intel Xeon).", "single points in HSE06, DD-PBE0, HISS, with the search for lower states, in our DFT code, 6 runs (175 atoms): 37 to 42 s each on one H100.", "HSE06 saddle search and single point, in our DFT code, 3 runs (175 atoms): 28 to 29 s each on one H100.", "r²SCAN relaxation and single point, in our DFT code, 3 runs (175 atoms): 184 to 248 s each on 8 vCPUs (AMD EPYC, Intel Xeon).", "HSE06 relaxation and single point, in our DFT code, 3 runs (175 atoms): 21 to 22 s each on one H100.", "the whole cell's rough r²SCAN force constants, by finite differences, in our DFT code, 4 runs (175 atoms): 168 to 188 s each on one H100.", "the whole cell's rough r²SCAN force constants, by finite differences, in our DFT code, with no result as it stopped with an error: 3 s on one H100.", "the whole cell's rough r²SCAN force constants, by finite differences, in our DFT code (175 atoms): 13,831 s on 4 vCPUs (AMD EPYC)."]}